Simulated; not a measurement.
{"series": "Defects on a site of C in 3C-SiC, at the charge +1", "what_changes": "the guest", "about": "These values are gathered from the members' own records, and the series may have further members that aren't given here. A pair of members is compared in the methods that have both. The methods disagree on it if two put it in opposite orders, each by more than any stated margin, and it's otherwise too close to tell if one is within that margin. Signs are counted likewise. A percentage is null where the mean size is within the margin. Agreement between methods doesn't show that they're right.", "quantities": [{"quantity": "the relaxation volume with the Fermi level tied to the conduction band's edge, in Å³", "methods_and_checks": ["Plane-wave PAW DFT, from supercells' stresses, with each method on its own lattice. Against measurements, and as a share of their mean size, HSE06 missed the volumes of 12 dopants in Si, Ge, GaAs and diamond by 20% on average, the pressure shifts of 16 levels in Si, Ge, GaAs and InP by 19%, and the traceless dipoles of 6 defects in Si and diamond by 26%, with every clear sign right. Most of those levels' shifts are largely the band's own. No other host was checked, and so no oxide or nitride."], "members": [{"member": "B on a site of C", "HSE06": 4.3, "DD-r²SCAN": 4.4, "r²SCAN": 4.3}, {"member": "Cl on a site of C", "HSE06": 10.4, "DD-r²SCAN": 10.6, "r²SCAN": 10.7}, {"member": "F on a site of C", "HSE06": 3.8, "DD-r²SCAN": 4.0, "r²SCAN": 4.3}, {"member": "N on a site of C", "HSE06": -3.2, "DD-r²SCAN": -3.2, "r²SCAN": -3.1}, {"member": "O on a site of C", "HSE06": -1.5, "DD-r²SCAN": -1.4, "r²SCAN": -1.3}, {"member": "Si on a site of C", "HSE06": 14.1, "DD-r²SCAN": 14.4, "r²SCAN": 14.5}, {"member": "a vacancy of C", "HSE06": -1.8, "DD-r²SCAN": -1.5, "r²SCAN": -1.4}], "agreement": {"margin": 0.7, "all methods": {"on_each_member's_sign": {"agree": 7, "disagree": 0}, "on_each_pair's_order": {"agree": 19, "disagree": 0, "too_close_to_tell": 2}}, "DD-r²SCAN against HSE06": {"on_each_member's_sign": {"agree": 7, "disagree": 0}, "on_each_pair's_order": {"agree": 19, "disagree": 0, "too_close_to_tell": 2}, "mean_difference": 0.171, "mean_absolute_difference_as_percent_of_the_mean_size": 3.1, "mean_absolute_difference_in_changes_between_members_as_percent_of_their_mean_size": 1.7}, "r²SCAN against HSE06": {"on_each_member's_sign": {"agree": 7, "disagree": 0}, "on_each_pair's_order": {"agree": 19, "disagree": 0, "too_close_to_tell": 2}, "mean_difference": 0.271, "mean_absolute_difference_as_percent_of_the_mean_size": 4.9, "mean_absolute_difference_in_changes_between_members_as_percent_of_their_mean_size": 2.8}}}]}